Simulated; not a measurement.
{"reaction": "TaHCp2 + SiH2Cl2 → TaH2(SiHCl2)Cp2", "what": "Oxidative addition in the gas: the metal inserts into the Si–H bond of SiH2Cl2.", "abbreviations": {"Cp": "cyclopentadienyl, C5H5"}, "about": "One reaction of two uncharged molecules in the gas. The first is a precursor for atomic layer or chemical vapour deposition, a fragment of one or the product of its earlier exchanges, and the other a co-reactant, etchant, by-product or radical that it may meet. Such reactions run where doses overlap, and are only analogues of those on a surface. The reaction was listed by rule, so the same pair may react faster in another way, and its molecules may never have been made. Each is taken as a monomer, though some, such as BH3 and many of Al's, dimerise. Formulas show which atoms are joined, and no multiple bonds.", "method": {"program": "PySCF 2.15.1, in Gaussian basis sets with density fitting. Elements beyond Kr have scalar-relativistic core potentials, and lighter ones no relativity.", "search": "The learned potential OrbMol-v2 searched each molecule's shapes, conformers and spins. It sought the path from random guesses with the bonds half made, and by drawing the free molecules together, and followed each saddle down on both sides. Isomers of one complex are taken to interconvert freely.", "structures": "The lowest few forms of each molecule and the lowest path's saddles were relaxed in ωB97X-D3(BJ), in def2-TZVP with def2-SVP on C and H. So were that path's intermediates, and the reactants' complex and the deepest one where the potential binds them by over 34 kJ/mol, in one whole spin. That functional also gave the harmonic vibrations (by finite differences), the dipoles, the Mayer bond orders and the Hirshfeld charges, whose free atoms are spherical, spin-restricted Hartree–Fock ones.", "energies": "Single points on those structures in def2-TZVPD, with no counterpoise correction. ωB97M-V is the main method, and each molecule has the spin that is lowest in it. Open shells are unrestricted, and so is a singlet saddle, pair's complex or molecule with a partly filled d shell, where ωB97X-D3(BJ) finds that lower. Those states were tested for stability only in that functional, from which the others start. The d⁰ molecules of Cr, Ru and Os were tested too, unless a doubt says otherwise, but are taken as open shells only where all four functionals prefer that by 8 kJ/mol or more, since exact exchange favours it. Other singlet molecules are restricted and untested. r²SCAN has no exact exchange, and usually puts barriers too low. Spin–orbit coupling is left out, but for the levels of free O, OH and halogen atoms, which are from separate first-order PBE0 runs in our DFT code.", "thermal_terms": "Ideal gases at 1 bar, of rigid rotors with unscaled harmonic vibrations, each in one conformer. The entropy of modes under about 100 cm⁻¹ is damped by Grimme's formula. All the methods share these terms.", "rates": "Transition-state theory from the free reactants over each saddle, with Eckart's tunnelling. That is in series with their meeting, as hard spheres 5 Å across, and with the products' parting, by detailed balance with such a meeting (or for a single product, with its falling apart at kT/h). They're forward rates, in the limit of high pressure, with any complex in a steady state. An error of 10 kJ/mol changes one eightfold at 300 °C. The shared entropies' error can be tenfold too, and isn't in the spread."}, "known_errors": ["Against measurements on small molecules, ωB97M-V missed three of our five marks. Its reaction enthalpies are off by 7 kJ/mol on average (8%) in 27 cases with no transition metal, which passed, and by 20 (24%) in 14 with one, which missed. Its 16 rates of abstraction are off threefold on average, which passed. Its 12 other rates are off twentyfold, and their changes between like cases by 106%, which missed. The worst are its only two of transition metals: Ti(NMe2)4 with NH3 is ten million times too slow, for no known reason, and Fe(CO)4 with H2, which changes spin, 20,000 times too fast. Its 20 activation energies are off by 7 kJ/mol (42%), which missed. In that order CCSD(T), which lacks that Ti case, is off by 6%, 16%, elevenfold, eightfold and 21%. Four more cases have no calculated rate. Nearly all the rates are of silanes and germanes, and none is of Mo, W, Ru, Rh or Ir, nor of an exchange between centres, a silylation, an addition to an oxo or a transfer of O.", "In 47 random cases with a rate, most of them small, a separate search from other random starts gave one over ten times higher in 1 (2%), by 300,000 times, and over ten times lower in 2.", "DFT refines only the potential's lowest saddle for a stage, unless that fails. "], "molecules": {"TaHCp2": {"spin": "triplet", "other_spins_over_it_kJ_mol": {"singlet, as one determinant that mixes spins (⟨S²⟩ is 1.00 in ωB97M-V), so the pure spin's gap can be twice this": {"ωB97M-V": 24.5, "PW6B95-D3(BJ)": 23.0, "PBE0-D3(BJ)": 22.8, "r²SCAN-D4": 19.1}}, "charges_e": ["Ta +0.24"], "dipole_D": 1.9, "symmetry_number": 2}, "SiH2Cl2": {"spin": "singlet", "reacting_bonds": ["Si–H 1.47 Å, order 0.94"], "charges_e": ["Si +0.35"], "dipole_D": 1.23, "symmetry_number": 2}, "TaH2(SiHCl2)Cp2": {"spin": "singlet", "reacting_bonds": ["Ta–Si 2.52 Å, order 0.94", "Ta–H 1.80 Å, order 0.70"], "charges_e": ["Ta +0.24"], "dipole_D": 6.43, "symmetry_number": 1}}, "the_parted_bond_in_the_product": "Si–H 2.02 Å, order 0.19", "reaction_enthalpy_at_298_K_kJ_mol": {"ωB97M-V": -189.2, "PW6B95-D3(BJ)": -205.5, "PBE0-D3(BJ)": -200.2, "r²SCAN-D4": -184.3, "range": "21.2 kJ/mol, 11% of their mean size", "signs": "agree"}, "of_which_zero_point_kJ_mol": 11.5, "reaction_entropy_at_298_K_J_mol_K": -198.7, "ωB97M-V_reaction_free_energy_at_1_bar_kJ_mol": {"100 °C": -114.8, "200 °C": -94.7, "300 °C": -74.6, "400 °C": -54.7}, "paths": [{"whole_spin": "singlet", "tries": 88, "path": "The lowest found. A lower one may exist.", "stages": [{"no_barrier": "On the potential the free reactants can fall together into the product with no barrier. ωB97X-D3(BJ) single points at 18 places on that approach, from +30 to -224 kJ/mol over those molecules in their lowest spins, show none over 4 kJ/mol, though one between two of them wouldn't show, and that functional and basis tend to bind more than ωB97M-V does."}]}, {"whole_spin": "triplet", "tries": 376, "path": "The lowest found, which DFT didn't confirm whole, so it has no rate. A lower one may exist.", "another_search": "Those tries were in two searches, of which the other found no path.", "stages": [{"no_saddle_in_DFT": "The potential has one between the reactants' complex and an intermediate with both the old and the new bonds. DFT converged no saddle from it.", "electronic_energy_of_the_potentials_saddle_over_the_free_reactants_kJ_mol": {"ωB97M-V": 44.5, "PW6B95-D3(BJ)": 22.5, "PBE0-D3(BJ)": 25.5, "r²SCAN-D4": 31.3, "range": "22.0 kJ/mol, 71% of their mean size", "signs": "agree"}}, {"no_saddle_in_DFT": "The potential has one between an intermediate with both the old and the new bonds and the product. DFT converged one from it, but its descents didn't reach those minima.", "electronic_energy_of_the_potentials_saddle_over_the_free_reactants_kJ_mol": {"ωB97M-V": 107.0, "PW6B95-D3(BJ)": 82.4, "PBE0-D3(BJ)": 83.1, "r²SCAN-D4": 84.2, "range": "24.6 kJ/mol, 28% of their mean size", "signs": "agree"}}], "lowest_complexes_found": [{"what": "the reactants' complex", "enthalpy_over_the_free_reactants_at_298_K_kJ_mol": {"ωB97M-V": -20.5, "PW6B95-D3(BJ)": -22.8, "PBE0-D3(BJ)": -22.4, "r²SCAN-D4": -15.6, "range": "7.2 kJ/mol, 35% of their mean size", "signs": "agree"}, "entropy_at_298_K_J_mol_K": -149.3, "parting": ["Si–H 1.47 Å, order 0.90"], "forming": ["Ta–Si 3.81 Å, order 0.10", "Ta–H 3.10 Å, order 0.03"], "charge_on_the_first_reactants_atoms_e": 0.09, "spin_on_them": 1.95}]}], "rates": {"whole_spin": "singlet", "no_saddle": "The methods enter only by the reaction's free energy, so their agreement says nothing of the rate's error.", "°C": [100, 200, 300, 400], "log10_rate_constant_cm3_per_molecule_and_s": {"hard spheres": [-9.6, -9.5, -9.5, -9.5]}, "ωB97M-V_log10_chance_per_collision": [0.0, 0.0, 0.0, 0.0], "ωB97M-V_limited_at_300_°C_by": "the reactants' meeting, so this is only a ceiling, and the need to line up can make the real rate far lower"}, "doubts": ["A single product has to lose its energy in collisions, so at a reactor's low pressure the rate can be far lower, or the product may fall apart in another way.", "An open 5d shell has strong spin–orbit coupling, which is left out, and can move these energies by tens of kJ/mol.", "Some of these results are doubtful; see the notes after them."], "notes_on_the_results": {"doubts": ["The rate is the singlet path's, which the reactants in their lowest spins can reach only by a change of spin. That crossing wasn't calculated, and can make it far slower."]}, "run_times": ["search over shapes, conformers and spins, with the learned potential OrbMol-v2, 2 runs (5 to 22 atoms): 13 to 265 s each on 4 vCPUs (AMD EPYC, Intel Xeon).", "ωB97X-D3(BJ) relaxations and vibrations, and single points in four functionals, in PySCF (22 atoms): 4,456 s on 8 vCPUs (AMD EPYC).", "ωB97X-D3(BJ) relaxations and vibrations, and single points in four functionals, in PySCF (5 atoms): 66 s on 4 vCPUs (AMD EPYC).", "search over shapes, conformers and spins, with the learned potential OrbMol-v2 (27 atoms): 184 s on 16 vCPUs (AMD EPYC).", "ωB97X-D3(BJ) relaxations and vibrations, and single points in four functionals, in PySCF (27 atoms): 3,938 s on 16 vCPUs (AMD EPYC).", "search for a reaction's path, with the learned potential OrbMol-v2, 3 runs (27 atoms): 1,235 to 2,734 s each on 16 vCPUs (AMD EPYC).", "ωB97X-D3(BJ) single points along a path, in PySCF (27 atoms): 1,757 s on 16 vCPUs (AMD EPYC).", "ωB97X-D3(BJ) relaxation of a complex, its vibrations, and single points in four functionals, in PySCF, 3 runs (27 atoms): 7,059 to 12,304 s each on 16 vCPUs (AMD EPYC, Intel Xeon).", "a saddle search in PySCF, with no result as it passed its time limit: 60,004 s on 16 vCPUs (AMD EPYC).", "ωB97X-D3(BJ) saddle search and vibrations, and single points in four functionals, in PySCF (27 atoms): 51,772 s on 32 vCPUs (AMD EPYC).", "ωB97X-D3(BJ) saddle search and vibrations, and single points in four functionals, in PySCF (27 atoms): 32,692 s on 16 vCPUs (AMD EPYC)."]}